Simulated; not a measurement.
{"title": "Ordered monolayers of R–PO(OH)₂ (R = 11-aminoundecyl) on bare Ir(111)", "method": "Plane-wave PAW DFT in VASP 6.6.1, at 0 K with no vibrations. rev-vdW-DF2 relaxed the structures, and r²SCAN+rVV10, optB88-vdW and BEEF-vdW are single points on those. The three vdW-DFs use VASP's recommended PAW datasets at 500 eV, and r²SCAN+rVV10 harder ones at 600 eV. The single points have real-space projectors, a dipole correction and on a metal a finer mesh of k-points than the relaxations. Smearing is Gaussian, of 0.15 eV on a metal and otherwise 0.03, and energies are extrapolated to none. At each density, rigid molecules with extended chains were packed from random starts, the learned potential PET-MAD-S with D3 relaxed and varied the best of those, and DFT relaxed the lowest few. The free molecule is the lowest of up to four conformers, with its chain extended. A second search on the potential began from the lowest arrangements of the heads and their protons that it had found with ethyl tails. Where a layer seemed to lie too high it had a further start, which was built from a like layer with another tail or on a like face, or came from a longer search on the potential.", "known_errors": "This kind of calculation missed our marks against measured monolayers, each of which was compared at its measured density, or else at the one with the lowest energy per molecule. For 33 layers the change of work function was off by 0.5 to 0.6 eV (69 to 87%, by the functional), mostly too negative, which is about as poor as guessing one value. Only 8 of those were measured from a clean face, and there rev-vdW-DF2 was off by 0.4 eV (56%). The tilts of 22 were off by 23° (109%), mostly too large. The thicknesses of 13 were off by 18%, and the densities of 18 by 19%, both mostly too small. The energies are unchecked. A second, harder search of 55 random layers found a packing over 0.1 eV lower for 3 of them, by up to 0.3 eV (16%). It moved their changes of work function, which depend strongly on the packing, by about 0.14 eV (12%) on average, and by up to 1.6 eV. Finer k-points moved 16 layers' energies by at most 0.02 eV (0.3% on average). The layer is a perfect crystal with at most three molecules in its cell, on a flat face. So small a cell can space the heads unevenly, which overstates a layer's crowding. A real layer has disordered chains, domains and pinholes, and may rebuild the face, as thiolates do on Cu, Ag and Au by binding adatoms. The search started from the stated form of the head, with acidic protons free to move, so another form may be lower. No barrier to forming the layer, or to its falling apart, was calculated. The energies leave out the entropy that a gas loses on binding, and any solvent, so they don't by themselves say which density forms. ", "face": {"name": "bare Ir(111)", "made": "The slab was cut from the bulk crystal, with 4 atomic layers. The lowest 2 are held at the bulk's places. It keeps the lattice constants of r²SCAN+rVV10, and was relaxed again in each layer's own cell."}, "molecule": {"formula": "C₁₁H₂₆NO₃P", "smiles": "OP(=O)(O)CCCCCCCCCCCN", "R": "11-aminoundecyl"}, "equation": "R–PO(OH)₂ → RPO₃H* + ½ H₂", "notation": "* marks what is on the face, and a negative energy is downhill from the clean face and the gas. A tilt is from the face's normal, and the thickness runs from the clean face's highest atom to each molecule's highest, both other than H, and is averaged over the cell's molecules. The change of work function is that of the vacuum level over the face, against that under the slab.", "layers": [{"molecules_per_nm²": 5.24, "area_per_molecule_Å²": 19.1, "molecules_in_the_cell": 1, "k_points": "10×10", "energy_of_the_equation_per_molecule_eV": {"rev-vdW-DF2": -2.12, "r²SCAN+rVV10": -2.4, "optB88-vdW": -2.6, "BEEF-vdW": -1.21}, "energy_per_area_in_rev-vdW-DF2_eV_per_nm²": -11.1, "change_of_work_function_eV": {"rev-vdW-DF2": -3.54, "r²SCAN+rVV10": -3.53, "optB88-vdW": -3.48, "BEEF-vdW": -3.32}, "work_function_of_the_clean_slab_eV": {"rev-vdW-DF2": 5.79, "r²SCAN+rVV10": 5.64, "optB88-vdW": 5.77, "BEEF-vdW": 5.72}, "tilt_of_each_tail_degrees": [27], "thickness_Å": 16.7, "gauche_bonds_within_the_cell's_tails": 0, "each_molecule's_bonds_to_the_face_Å": ["O–Ir 2.15, O–Ir 2.17"], "packings_relaxed_with_the_potential": 217, "DFT's_other_packings_above_it_eV_per_molecule": [0.04, 0.05, 0.07]}, {"molecules_per_nm²": 4.49, "area_per_molecule_Å²": 22.3, "molecules_in_the_cell": 2, "k_points": "5×9", "energy_of_the_equation_per_molecule_eV": {"rev-vdW-DF2": -2.22, "r²SCAN+rVV10": -2.45, "optB88-vdW": -2.71, "BEEF-vdW": -1.54}, "energy_per_area_in_rev-vdW-DF2_eV_per_nm²": -10.0, "change_of_work_function_eV": {"rev-vdW-DF2": -2.56, "r²SCAN+rVV10": -2.54, "optB88-vdW": -2.51, "BEEF-vdW": -2.37}, "work_function_of_the_clean_slab_eV": {"rev-vdW-DF2": 5.78, "r²SCAN+rVV10": 5.64, "optB88-vdW": 5.77, "BEEF-vdW": 5.72}, "tilt_of_each_tail_degrees": [37, 36], "thickness_Å": 15.6, "gauche_bonds_within_the_cell's_tails": 0, "each_molecule's_bonds_to_the_face_Å": ["O–Ir 2.16, O–Ir 2.18", "O–Ir 2.12, O–Ir 2.16"], "packings_relaxed_with_the_potential": 236, "DFT's_other_packings_above_it_eV_per_molecule": [0.03, 0.04, 0.1, 0.12]}, {"molecules_per_nm²": 3.93, "area_per_molecule_Å²": 25.5, "molecules_in_the_cell": 1, "k_points": "8×9", "energy_of_the_equation_per_molecule_eV": {"rev-vdW-DF2": -2.24, "r²SCAN+rVV10": -2.48, "optB88-vdW": -2.72, "BEEF-vdW": -1.55}, "energy_per_area_in_rev-vdW-DF2_eV_per_nm²": -8.8, "change_of_work_function_eV": {"rev-vdW-DF2": -3.07, "r²SCAN+rVV10": -3.06, "optB88-vdW": -3.01, "BEEF-vdW": -2.87}, "work_function_of_the_clean_slab_eV": {"rev-vdW-DF2": 5.78, "r²SCAN+rVV10": 5.63, "optB88-vdW": 5.77, "BEEF-vdW": 5.71}, "tilt_of_each_tail_degrees": [47], "thickness_Å": 13.3, "gauche_bonds_within_the_cell's_tails": 0, "each_molecule's_bonds_to_the_face_Å": ["O–Ir 2.15, O–Ir 2.17"], "packings_relaxed_with_the_potential": 236, "DFT's_other_packings_above_it_eV_per_molecule": [0.03, 0.12, 0.15]}], "between_the_densities": {"molecules_per_nm²_with_the_lowest_energy_per_molecule": {"rev-vdW-DF2": 3.93, "r²SCAN+rVV10": 3.93, "optB88-vdW": 3.93, "BEEF-vdW": 3.93}, "one_density_is_within_0.05_eV_of_the_lowest_in_every_method": true, "energy_of_each_added_molecule_eV": {"from 3.93 to 4.49 per nm²": {"rev-vdW-DF2": -2.1, "r²SCAN+rVV10": -2.3, "optB88-vdW": -2.6, "BEEF-vdW": -1.5}, "from 4.49 to 5.24 per nm²": {"rev-vdW-DF2": -1.5, "r²SCAN+rVV10": -2.1, "optB88-vdW": -2.0, "BEEF-vdW": 0.8}}, "note": "An added molecule's energy is a small difference between two layers, which magnifies their errors several times."}, "structure_of_one_layer": {"molecules_per_nm²": 4.49, "cell_Å": [[-9.488, -2.348, 0.0], [0.0, -4.695, 0.0], [0.0, 0.0, 42.0]], "atoms_Å": ["Ir -2.71 -3.13 1.00 held", "Ir -1.36 -3.91 3.21 held", "Ir 0.02 -4.69 5.45", "Ir -8.14 -3.13 7.67", "Ir 0.00 -3.13 1.00 held", "Ir -8.13 -6.26 3.21 held", "Ir -6.78 -2.35 5.45", "Ir -5.43 -3.12 7.68", "Ir -1.36 -0.78 1.00 held", "Ir 0.00 -1.57 3.21 held", "Ir -8.13 -4.70 5.44", "Ir -6.78 -5.47 7.59", "Ir -6.78 -5.48 1.00 held", "Ir -5.42 -1.57 3.21 held", "Ir -4.08 -2.35 5.43", "Ir -2.70 -3.14 7.57", "Ir -8.13 -3.13 1.00 held", "Ir -6.78 -3.91 3.21 held", "Ir -5.41 -4.69 5.47", "Ir -4.05 -5.48 7.67", "Ir -5.42 -3.13 1.00 held", "Ir -4.07 -3.91 3.21 held", "Ir -2.72 -4.70 5.40", "Ir -1.38 -0.78 7.57", "Ir -4.07 -5.48 1.00 held", "Ir -2.71 -1.57 3.21 held", "Ir -1.35 -2.35 5.40", "Ir -0.04 -3.13 7.64", "O -3.80 -0.93 9.83", "P -4.35 -2.19 10.56", "O -5.49 -2.90 9.83", "O -3.19 -3.24 10.84", "C -4.86 -1.57 12.17", "C -5.59 -2.55 13.09", "C -6.27 -1.80 14.24", "C -7.02 -2.70 15.23", "C -7.76 -1.92 16.32", "C -8.50 -2.82 17.31", "C -9.25 -2.06 18.40", "C -10.00 -2.98 19.37", "C -10.79 -2.24 20.45", "C -11.63 -3.19 21.31", "C -12.50 -2.48 22.34", "N -13.42 -3.44 22.99", "H -3.38 -4.16 10.44", "H -3.94 -1.17 12.65", "H -5.51 -0.71 11.94", "H -4.89 -3.30 13.49", "H -6.35 -3.10 12.51", "H -6.98 -1.06 13.81", "H -5.52 -1.20 14.79", "H -7.74 -3.34 14.68", "H -6.30 -3.41 15.70", "H -8.48 -1.23 15.84", "H -7.04 -1.28 16.87", "H -7.78 -3.52 17.78", "H -9.22 -3.46 16.76", "H -8.54 -1.42 18.96", "H -9.97 -1.36 17.93", "H -9.27 -3.67 19.84", "H -10.69 -3.62 18.79", "H -10.09 -1.65 21.08", "H -11.46 -1.50 19.97", "H -10.97 -3.92 21.82", "H -12.29 -3.78 20.66", "H -13.11 -1.71 21.84", "H -11.85 -1.93 23.06", "H -14.19 -2.97 23.47", "H -12.92 -4.02 23.66", "O -8.23 -3.22 9.82", "P -8.73 -4.52 10.50", "O -9.80 -5.30 9.73", "O -7.51 -5.50 10.79", "C -9.44 -4.02 12.07", "C -10.01 -5.17 12.90", "C -10.78 -4.63 14.11", "C -11.49 -5.70 14.93", "C -12.28 -5.09 16.08", "C -13.03 -6.09 16.95", "C -13.83 -5.41 18.06", "C -14.58 -6.37 18.98", "C -15.32 -5.65 20.11", "C -15.97 -6.62 21.10", "C -16.51 -5.94 22.34", "N -16.76 -6.93 23.41", "H -7.68 -6.44 10.45", "H -8.67 -3.45 12.63", "H -10.23 -3.30 11.79", "H -9.20 -5.84 13.23", "H -10.70 -5.75 12.26", "H -11.52 -3.89 13.76", "H -10.08 -4.07 14.76", "H -12.17 -6.28 14.27", "H -10.75 -6.43 15.33", "H -13.01 -4.36 15.67", "H -11.60 -4.50 16.72", "H -12.31 -6.80 17.41", "H -13.71 -6.70 16.32", "H -13.15 -4.78 18.67", "H -14.55 -4.70 17.60", "H -13.86 -7.09 19.41", "H -15.29 -6.98 18.38", "H -14.60 -5.02 20.66", "H -16.08 -4.96 19.69", "H -15.22 -7.38 21.41", "H -16.78 -7.19 20.60", "H -17.41 -5.34 22.07", "H -15.76 -5.22 22.72", "H -17.41 -7.64 23.08", "H -17.18 -6.49 24.23"]}, "run_times": ["rev-vdW-DF2 relaxation of a molecule in VASP, with the learned potential PET-MAD-S choosing the steps, 4 runs (42 atoms): 250 to 518 s each on 32 vCPUs (AMD EPYC, Intel Xeon).", "single points of a molecule in VASP, in rev-vdW-DF2, optB88-vdW, BEEF-vdW (42 atoms): 497 s on 32 vCPUs (AMD EPYC).", "single points of a molecule in VASP, in r²SCAN+rVV10 (42 atoms): 528 s on 32 vCPUs (Intel Xeon).", "rev-vdW-DF2 relaxation of a molecule in VASP, with the learned potential PET-MAD-S choosing the steps (2 atoms): 160 s on 8 vCPUs (AMD EPYC).", "single points of a molecule in VASP, in rev-vdW-DF2, optB88-vdW, BEEF-vdW (2 atoms): 206 s on 8 vCPUs (AMD EPYC).", "single points of a molecule in VASP, in r²SCAN+rVV10 (2 atoms): 183 s on 8 vCPUs (AMD EPYC).", "search over packings with the learned potential PET-MAD-S and D3, 12 runs (24 to 57 atoms): 130 to 543 s each on 16 vCPUs (AMD EPYC, Intel Xeon).", "rev-vdW-DF2 relaxation in VASP, with the learned potential PET-MAD-S choosing the steps, 13 runs (53 to 110 atoms): 671 to 7,800 s each on 32 vCPUs (AMD EPYC, Intel Xeon).", "rev-vdW-DF2 relaxation in VASP, with the learned potential PET-MAD-S choosing the steps, 7 runs (12 to 28 atoms): 238 to 2,113 s each on 16 vCPUs (AMD EPYC).", "single points in VASP, in rev-vdW-DF2, optB88-vdW, BEEF-vdW, 4 runs (53 to 110 atoms): 1,861 to 3,412 s each on 32 vCPUs (AMD EPYC).", "single points in VASP, in r²SCAN+rVV10, 6 runs (12 to 110 atoms): 1,293 to 18,973 s each on 32 vCPUs (AMD EPYC, Intel Xeon).", "single points in VASP, in rev-vdW-DF2, with spin, 3 runs (53 to 110 atoms): 472 to 1,555 s each on 32 vCPUs (AMD EPYC, Intel Xeon).", "single points in VASP, in rev-vdW-DF2, optB88-vdW, BEEF-vdW, 4 runs (12 to 28 atoms): 1,481 to 3,554 s each on 16 vCPUs (AMD EPYC).", "search over packings with the learned potential PET-MAD-S and D3, 6 runs (52 to 110 atoms): 303 to 643 s each on 32 vCPUs (AMD EPYC, Intel Xeon)."]}